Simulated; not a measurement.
{"material": "Fm-3m CaTe(100) on Pm-3m BaSnO₃(100)", "family": "junctions of semiconductors and insulators", "design": {"substrate": "BaSnO3", "film": "CaTe", "fit": 1}, "method": "One abrupt interface between two stoichiometric slabs in vacuum, at 0 K, with the film strained to the substrate. Indices are on the axes of each space group's standard setting. Each crystal was relaxed beforehand in r²SCAN+rVV10 in VASP. The learned potential PET-MAD ranked its faces and endings, and with D3 chose the arrangement, and but for magnetic metals and some other magnets set the film's thinning and inner displacements and each slab's far face, which DFT holds as they are. r²SCAN+rVV10 in our DFT code (PAW, 480 eV, dipole correction) relaxed up to 6 Å on each side of the interface, and the same atoms of each slab alone, for up to three pairs of endings. The values are those of the pair with the highest work of separation less the cost of its two cuts, which is the potential's less what the bare slabs gain in DFT. Band edges are those of the unstrained bulk crystals in HSE06, plus any spin–orbit shift from r²SCAN in VASP, lined up by the atoms' potentials in each slab's middle, and followed to the interface along any field there.", "check_against_measurements": {"summary": "The valence offsets were compared with published measurements on 103 pairs, whatever face was measured, and the conduction offsets on 40, many of them derived from measured gaps. They were 0.91 and 0.93 eV off (root mean square). Half of the valence offsets were within 0.38 eV, but 19 missed by over 1 eV, and the worst by 3.9 eV. Sorted afterwards, those with a face that is said to be made neutral by a partly filled plane, or with a warning of a field, did no better than predicting no change, and those with a gap of over 6 eV were about 1.2 eV off. The work and the dipole are unchecked. About a fifth of the library was added after this comparison: most of its magnets, ordered alloys and semimetals, every crystal of over 24 atoms, and those with Pr, Nd or a noble gas.", "properties": {"valence offset": {"bar": "missed, with a mean error in a change of 0.92 eV, against a bar of 0.35 and 1.76 for predicting no change", "least_change_taken_as_resolved": "0.95 eV"}, "conduction offset": {"bar": "missed, with a mean error in a change of 0.70 eV, against a bar of 0.35 and 1.42 for predicting no change", "least_change_taken_as_resolved": "0.95 eV"}}}, "known_limit": "Our DFT code often warns that a k-mesh, which is shifted off Γ, lacks the crystal's symmetry. For 107 bulk crystals with that warning, the HSE06 gaps were within 0.1 eV of VASP's. Its effect on the slabs is untested.", "warnings": ["Nothing tests how far the two crystals would react in time, or whether this interface could be grown. Other faces, endings or oxygen contents can give very different values."], "caution": "Some of these results are doubtful; see the notes after them.", "substrate": {"formula": "BaSnO3", "space_group": "Pm-3m", "lattice_lengths_A": [4.123, 4.123, 4.123], "face": "(100)", "cells_in_the_ending": 1, "outer_planes_before_relaxing": "SnO₂, BaO at 2.1 Å", "on_the_relaxed_bare_face": "each element's outermost atom lies at a depth of 0.0 Å for O, 0.0 Å for Sn and 2.0 Å for Ba", "hse06_gap_eV": 2.58, "r2scan_rvv10_gap_without_spin_orbit_coupling_eV": 1.63, "spin_orbit_coupling_included": true, "bare_ionisation_energy_eV": 6.91, "bare_electron_affinity_eV": 4.33}, "film": {"formula": "CaTe", "space_group": "Fm-3m", "lattice_lengths_A": [6.36, 6.36, 6.36], "face": "(100)", "cells_in_the_ending": 1, "outer_planes_before_relaxing": "CaTe, CaTe at 3.2 Å", "on_the_relaxed_bare_face": "each element's outermost atom lies at a depth of 0.0 Å for Te and 0.2 Å for Ca", "note": "The lattice lengths are the unstrained crystal's, and the bare levels the strained film's.", "hse06_gap_eV": 2.02, "r2scan_rvv10_gap_without_spin_orbit_coupling_eV": 1.9, "spin_orbit_coupling_included": true, "bare_ionisation_energy_eV": 4.71, "bare_electron_affinity_eV": 2.69}, "fit": "4 cells of CaTe(100) on 5 of BaSnO₃(100), with [01-1] along [012], in 85.0 Å² and 173 atoms; the film is strained by +2.5% and +2.5% in the plane and −0.7% along its normal", "values": {"valence_offset_eV": 2.49, "conduction_offset_eV": 1.93, "work_of_separation_J_per_m2": 0.98, "shortest_distance_across_A": 2.32, "interface_dipole_eV": 0.29, "alignment": "staggered (type II), with the lower conduction edge in BaSnO₃ and the higher valence edge in CaTe"}, "standard_errors": {}, "definitions": {"valence_offset_eV": "The film's valence edge less the substrate's.", "conduction_offset_eV": "The film's conduction edge less the substrate's.", "work_of_separation_J_per_m2": "The energy to part the interface into two relaxed slabs, with the film still strained.", "shortest_distance_across_A": "The shortest distance between an atom of the substrate and one of the film.", "interface_dipole_eV": "How far joining raises the film's levels against the substrate's, from where a common vacuum level puts them."}, "search": ["the learned potential PET-MAD, with D3's dispersion, relaxed 32 placings of 2 pairs of endings, and has a work of separation of 1.06 J/m² for this one", "BaSnO₃ ends, before relaxing and in one cell of its face, in SnO₂, BaO at 2.1 Å", "CaTe ends, before relaxing and in one cell of its face, in CaTe, CaTe at 3.2 Å"], "other_endings": ["in the same DFT with BaSnO₃ ending in BaO, SnO₂ at 2.1 Å, which ranks 0.59 J/m² behind: valence offset +2.20 eV, conduction offset +1.64 eV, dipole +1.99 eV and work of separation 0.40 J/m², with a bare ionisation energy of 4.93 eV for BaSnO₃ and Ca–O nearest across (its joined cell's furthest atom, of Ca, moved 0.77 Å)"], "bonding": "shortest distance across 2.32 Å (Ca–O, the film's atom first); contacts within 1.17 times their covalent radii and 0.7 Å of both atoms' shortest: Ca–O 7.1 per nm² at 2.32–2.41 Å, Te–Sn 4.7 per nm² at 3.06 Å, Ca–Sn 1.2 per nm² at 3.39 Å", "structure": {"cell_A": [[4.123, 8.247, 0.0], [-8.247, 4.123, 0.0], [0.0, 0.0, 50.4]], "symbols": "Ba O Sn O O Ba O Sn O O Ba O Sn O O Ba O Sn O O Ba O Sn O O Ba O Sn O O Ba O Sn O O Ba O Sn O O Ba O Sn O O Ba O Sn O O Ba O Sn O O Ba O Sn O O Ba O Sn O O Ba O Sn O O Ba O Sn O O Ba O Sn O O Ba O Sn O O Ba O Sn O O Ba O Sn O O Ba O Sn O O Ba O Sn O O Ba O Sn O O Ba O Sn O O Ba O Sn O O Ba O Sn O O Ca Te Ca Te Ca Te Ca Te Ca Te Ca Te Ca Te Ca Te Ca Te Ca Te Ca Te Ca Te Ca Te Ca Te Ca Te Ca Te Ca Te Ca Te Ca Te Ca Te Ca Te Ca Te Ca Te Ca Te", "substrate_atoms": 125, "positions_from_the_learned_potential_A": [[-4.12, 4.12, 6.68], [-2.06, 6.18, 6.55], [-2.06, 6.18, 8.59], [-4.12, 6.18, 8.62], [-2.06, 4.12, 8.62], [-4.13, 4.12, 10.69], [-2.06, 6.19, 10.66], [-2.06, 6.18, 12.73], [-4.12, 6.18, 12.73], [-2.06, 4.12, 12.73], [-4.12, 4.12, 14.79], [-2.06, 6.18, 14.79], [-2.06, 6.18, 16.85], [-4.12, 6.18, 16.85], [-2.06, 4.12, 16.85], [-4.12, 4.12, 18.91], [-2.06, 6.18, 18.91], [-2.06, 6.19, 20.97], [-4.12, 6.19, 21.02], [-2.06, 4.14, 20.99], [-4.12, 4.14, 23.01], [-1.99, 6.21, 23.09], [-2.08, 6.1, 25.14], [-4.19, 6.34, 25.17], [-2.04, 4.09, 24.88], [-4.12, 8.25, 6.68], [-2.06, 10.31, 6.55], [-2.06, 10.31, 8.59], [-4.12, 10.31, 8.62], [-2.06, 8.24, 8.62], [-4.13, 8.24, 10.69], [-2.06, 10.31, 10.66], [-2.06, 10.31, 12.73], [-4.12, 10.31, 12.73], [-2.06, 8.25, 12.73], [-4.12, 8.25, 14.79], [-2.06, 10.31, 14.79], [-2.06, 10.31, 16.85], [-4.12, 10.31, 16.85], [-2.06, 8.25, 16.85], [-4.12, 8.25, 18.91], [-2.06, 10.31, 18.91], [-2.06, 10.32, 20.97], [-4.13, 10.31, 21.02], [-2.06, 8.25, 21.02], [-4.12, 8.25, 23.02], [-2.08, 10.38, 23.09], [-1.98, 10.29, 25.14], [-4.05, 10.16, 25.17], [-2.21, 8.18, 25.17], [-4.12, 12.37, 6.68], [-6.19, 6.18, 6.55], [-6.19, 6.18, 8.59], [0.0, 2.06, 8.62], [-6.18, 4.12, 8.62], [4.12, 8.24, 10.69], [-6.19, 6.19, 10.66], [-6.18, 6.18, 12.73], [-0.0, 2.06, 12.73], [-6.18, 4.12, 12.73], [0.0, 0.0, 14.79], [-6.18, 6.18, 14.79], [-6.18, 6.18, 16.85], [-0.0, 2.06, 16.85], [-6.18, 4.12, 16.85], [0.0, 0.0, 18.91], [-6.18, 6.18, 18.91], [-6.18, 6.18, 20.97], [0.01, 2.07, 20.99], [-6.18, 4.12, 20.98], [-4.13, 12.35, 23.01], [-6.16, 6.12, 23.1], [-6.27, 6.21, 25.14], [-0.03, 2.04, 24.89], [-6.18, 4.13, 25.59], [0.0, 4.12, 6.68], [2.06, 6.18, 6.55], [2.06, 6.18, 8.59], [0.0, 6.18, 8.62], [-6.18, 8.24, 8.62], [-0.0, 4.12, 10.69], [2.06, 6.19, 10.66], [2.06, 6.18, 12.73], [0.0, 6.18, 12.73], [2.06, 4.12, 12.73], [-0.0, 4.12, 14.79], [2.06, 6.18, 14.79], [2.06, 6.18, 16.85], [0.0, 6.18, 16.85], [2.06, 4.12, 16.85], [-0.0, 4.12, 18.91], [2.06, 6.18, 18.91], [2.06, 6.18, 20.97], [0.0, 6.19, 20.98], [-6.18, 8.24, 21.02], [0.02, 4.12, 23.02], [1.99, 6.16, 23.1], [2.08, 6.27, 25.14], [0.0, 6.18, 25.59], [-6.03, 8.32, 25.17], [0.0, 8.25, 6.68], [-2.06, 2.06, 6.55], [-2.06, 2.06, 8.59], [0.0, 10.31, 8.62], [2.06, 8.24, 8.62], [-0.0, 8.24, 10.69], [-2.06, 2.06, 10.66], [-2.06, 2.06, 12.73], [-4.12, 2.06, 12.73], [2.06, 8.25, 12.73], [-0.0, 8.25, 14.79], [-2.06, 2.06, 14.79], [-2.06, 2.06, 16.85], [-4.12, 2.06, 16.85], [2.06, 8.25, 16.85], [-0.0, 8.25, 18.91], [-2.06, 2.06, 18.91], [-2.06, 2.06, 20.93], [-0.01, 10.3, 20.99], [2.07, 8.24, 20.99], [-0.02, 8.25, 23.01], [-2.06, 2.06, 22.92], [-2.06, 2.07, 24.9], [-4.09, 2.09, 24.88], [2.04, 8.29, 24.89], [-1.02, 9.27, 43.69], [-4.12, 8.23, 43.85], [-4.1, 8.24, 40.67], [-1.02, 9.27, 40.62], [-1.02, 9.27, 37.49], [-4.11, 8.24, 37.49], [-4.11, 8.24, 34.33], [-1.02, 9.27, 34.33], [-1.11, 9.28, 31.14], [-4.11, 8.24, 31.22], [-4.12, 8.25, 26.63], [-1.04, 9.39, 28.02], [-3.09, 5.14, 43.69], [-6.18, 4.11, 43.85], [-6.17, 4.12, 40.67], [-3.08, 5.15, 40.62], [-3.08, 5.14, 37.49], [-6.17, 4.11, 37.49], [-6.17, 4.11, 34.33], [-3.08, 5.14, 34.33], [-3.07, 5.23, 31.14], [-6.18, 4.12, 31.18], [-6.17, 4.12, 27.9], [-2.96, 5.16, 28.02], [3.1, 7.2, 43.69], [0.0, 6.17, 43.85], [0.02, 6.18, 40.67], [3.11, 7.21, 40.62], [3.1, 7.21, 37.49], [0.01, 6.18, 37.49], [0.01, 6.18, 34.33], [3.1, 7.21, 34.33], [3.1, 7.12, 31.14], [0.01, 6.18, 31.18], [0.01, 6.18, 27.9], [2.98, 7.19, 28.02], [1.04, 3.08, 43.69], [-2.06, 2.05, 43.85], [-2.04, 2.06, 40.67], [1.04, 3.09, 40.62], [1.04, 3.08, 37.49], [-2.05, 2.05, 37.49], [-2.05, 2.05, 34.33], [1.04, 3.08, 34.33], [1.13, 3.07, 31.14], [-2.05, 2.05, 31.27], [-2.05, 2.04, 28.29], [1.05, 2.96, 28.02]], "relaxed_positions_A": [[-4.12, 4.12, 6.68], [-2.06, 6.18, 6.55], [-2.06, 6.18, 8.59], [-4.12, 6.18, 8.62], [-2.06, 4.12, 8.62], [-4.13, 4.12, 10.69], [-2.06, 6.19, 10.66], [-2.06, 6.18, 12.73], [-4.12, 6.18, 12.73], [-2.06, 4.12, 12.73], [-4.12, 4.12, 14.79], [-2.06, 6.18, 14.79], [-2.06, 6.18, 16.85], [-4.12, 6.18, 16.85], [-2.06, 4.12, 16.85], [-4.12, 4.12, 18.91], [-2.06, 6.18, 18.91], [-2.06, 6.18, 20.98], [-4.12, 6.19, 20.99], [-2.07, 4.14, 20.96], [-4.14, 4.15, 23.03], [-1.99, 6.2, 23.08], [-2.09, 6.09, 25.15], [-4.21, 6.34, 25.12], [-2.05, 4.08, 24.83], [-4.12, 8.25, 6.68], [-2.06, 10.31, 6.55], [-2.06, 10.31, 8.59], [-4.12, 10.31, 8.62], [-2.06, 8.24, 8.62], [-4.13, 8.24, 10.69], [-2.06, 10.31, 10.66], [-2.06, 10.31, 12.73], [-4.12, 10.31, 12.73], [-2.06, 8.25, 12.73], [-4.12, 8.25, 14.79], [-2.06, 10.31, 14.79], [-2.06, 10.31, 16.85], [-4.12, 10.31, 16.85], [-2.06, 8.25, 16.85], [-4.12, 8.25, 18.91], [-2.06, 10.31, 18.91], [-2.06, 10.31, 20.98], [-4.12, 10.3, 20.99], [-2.07, 8.25, 20.99], [-4.12, 8.25, 23.03], [-2.07, 10.38, 23.08], [-1.96, 10.28, 25.15], [-4.04, 10.15, 25.12], [-2.22, 8.16, 25.12], [-4.12, 12.37, 6.68], [-6.19, 6.18, 6.55], [-6.19, 6.18, 8.59], [0.0, 2.06, 8.62], [-6.18, 4.12, 8.62], [4.12, 8.24, 10.69], [-6.19, 6.19, 10.66], [-6.18, 6.18, 12.73], [0.0, 2.06, 12.73], [-6.18, 4.12, 12.73], [0.0, 0.0, 14.79], [-6.18, 6.18, 14.79], [-6.18, 6.18, 16.85], [0.0, 2.06, 16.85], [-6.18, 4.12, 16.85], [0.0, 0.0, 18.91], [-6.18, 6.18, 18.91], [-6.19, 6.18, 20.98], [0.01, 2.07, 20.96], [-6.18, 4.12, 20.96], [-4.11, 12.34, 23.03], [-6.17, 6.12, 23.08], [-6.28, 6.22, 25.15], [-0.04, 2.05, 24.84], [-6.18, 4.12, 25.55], [0.0, 4.12, 6.68], [2.06, 6.18, 6.55], [2.06, 6.18, 8.59], [0.0, 6.18, 8.62], [-6.18, 8.24, 8.62], [-0.0, 4.12, 10.69], [2.06, 6.19, 10.66], [2.06, 6.18, 12.73], [0.0, 6.18, 12.73], [2.06, 4.12, 12.73], [0.0, 4.12, 14.79], [2.06, 6.18, 14.79], [2.06, 6.18, 16.85], [0.0, 6.18, 16.85], [2.06, 4.12, 16.85], [0.0, 4.12, 18.91], [2.06, 6.18, 18.91], [2.06, 6.19, 20.98], [0.0, 6.18, 20.96], [-6.18, 8.25, 20.99], [0.03, 4.14, 23.03], [1.99, 6.17, 23.08], [2.09, 6.28, 25.15], [0.0, 6.18, 25.55], [-6.03, 8.33, 25.12], [0.0, 8.25, 6.68], [-2.06, 2.06, 6.55], [-2.06, 2.06, 8.59], [0.0, 10.31, 8.62], [2.06, 8.24, 8.62], [-0.0, 8.24, 10.69], [-2.06, 2.06, 10.66], [-2.06, 2.06, 12.73], [-4.12, 2.06, 12.73], [2.06, 8.25, 12.73], [0.0, 8.25, 14.79], [-2.06, 2.06, 14.79], [-2.06, 2.06, 16.85], [-4.12, 2.06, 16.85], [2.06, 8.25, 16.85], [0.0, 8.25, 18.91], [-2.06, 2.06, 18.91], [-2.06, 2.06, 20.92], [-0.01, 10.3, 20.96], [2.07, 8.23, 20.96], [-0.03, 8.23, 23.03], [-2.06, 2.06, 22.9], [-2.06, 2.06, 24.86], [-4.08, 2.08, 24.83], [2.05, 8.29, 24.84], [-1.03, 9.27, 43.65], [-4.13, 8.24, 43.81], [-4.11, 8.25, 40.63], [-1.02, 9.28, 40.58], [-1.03, 9.27, 37.45], [-4.12, 8.24, 37.45], [-4.12, 8.24, 34.29], [-1.03, 9.27, 34.29], [-1.13, 9.28, 31.15], [-4.12, 8.24, 31.15], [-4.12, 8.25, 26.59], [-1.06, 9.42, 27.95], [-3.09, 5.15, 43.65], [-6.19, 4.12, 43.81], [-6.17, 4.12, 40.63], [-3.09, 5.15, 40.58], [-3.09, 5.15, 37.45], [-6.18, 4.12, 37.45], [-6.18, 4.12, 34.29], [-3.09, 5.15, 34.29], [-3.08, 5.25, 31.15], [-6.18, 4.12, 31.11], [-6.18, 4.12, 27.87], [-2.95, 5.18, 27.95], [3.09, 7.21, 43.65], [-0.0, 6.18, 43.81], [0.01, 6.18, 40.63], [3.1, 7.21, 40.58], [3.1, 7.21, 37.45], [0.0, 6.18, 37.45], [0.0, 6.18, 34.29], [3.1, 7.21, 34.29], [3.09, 7.11, 31.15], [0.0, 6.18, 31.11], [0.0, 6.18, 27.87], [2.95, 7.18, 27.95], [1.03, 3.08, 43.65], [-2.07, 2.05, 43.81], [-2.05, 2.06, 40.63], [1.04, 3.09, 40.58], [1.04, 3.09, 37.45], [-2.06, 2.06, 37.45], [-2.06, 2.06, 34.29], [1.04, 3.09, 34.29], [1.14, 3.08, 31.15], [-2.06, 2.06, 31.21], [-2.06, 2.05, 28.26], [1.07, 2.95, 27.95]], "largest_force_eV_per_A": 0.057}, "notes_on_the_results": {"warnings": ["The joined cell has rearranged, moving an atom of Ca in CaTe by 1.4 Å, and another search could end elsewhere."]}, "run_times": ["structure search with the learned potential PET-MAD and D3 (173 atoms): 304 s on 16 vCPUs (Intel Xeon).", "r²SCAN+rVV10 potentials and edges of a bulk crystal in our DFT code, 2 runs (2 to 5 atoms): 4 to 8 s each on 16 vCPUs (AMD EPYC).", "HSE06 band edges of a bulk crystal in our DFT code, 2 runs (2 to 5 atoms): 4 to 6 s each on 16 vCPUs (AMD EPYC).", "r²SCAN+rVV10 relaxation of a slab in our DFT code, 5 runs (48 to 173 atoms): 38 to 882 s each on 16 vCPUs (AMD EPYC).", "r²SCAN+rVV10 single point of a slab in our DFT code, 5 runs (48 to 173 atoms): 21 to 210 s each on 16 vCPUs (AMD EPYC)."]}